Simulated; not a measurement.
{"film": "amorphous SnO₂", "defect": "an oxygen vacancy", "series": "Oxygen vacancies in amorphous SnO₂, from site to site", "method": "Plane-wave PAW DFT in our DFT code, at the one k-point (¼, ¼, ¼) and at the film's own fixed lattice. r²SCAN found the structures, with the middle of a smooth cutoff at 330 eV in the searches and then at 540 eV. HSE06, DD-PBE0 and HISS are single points at those structures, at 510 eV. DD-PBE0 has 1/ε∞ = 0.259 of exact exchange, by the film's calculated ε∞, and HISS is a double range-separated hybrid. An even number of electrons was relaxed without spin, and then tested for a lower magnetic state in r²SCAN, but in the hybrids only at saddles with a narrow gap. \"HSE06, relaxed\" is no single point, but has each structure converged again in HSE06. At each charge DFT relaxed starting structures about the site, and for a full shell that stayed there a learned potential proposed more. The lowest form at the site was taken, which needn't be the lowest in the cell. Where hops were searched, it then settled, step by step, into any lower minimum that it reaches with its electrons kept, either over less than 0.2 eV or, if that minimum is no hop away, by a way no higher than its lowest hop. Values are for the settled form unless they say otherwise. A vacancy lies at that O site of the perfect film which is left over when all O are matched to those by the least movement, so it can move while trapped electrons stay on some of the same metals. An ionised one often settles at another site, and its main level then includes that move. Annealing, which wasn't done, would let an ionised one find lower sites and the glass close up further about it, and so raise its levels. Where no other start held two electrons, some moved metals or an O by 1 to 3 Å to make room for them, and how fast such a form arises is unknown. A hop moves an O or H by over 1.5 Å to another site, or changes what an H is bonded to. It keeps any trapped electrons at every minimum and saddle on its way, and in r²SCAN has a barrier back of at least 0.15 eV. Its barrier is r²SCAN's highest saddle over the start, with no zero-point energy or correction for images. Where it has several, those within 0.1 eV of that one were tested too, and some lower ones, as where its prefactor is large. Its rate adds the waiting time over any of them that lengthens the wait by a quarter or more in some method. An untested one may still be the slowest. A rate is along that one way, and counts no time in any minimum but the start. A hop's end may fall further. A single hop may be undone, so these aren't the activation energies of diffusion. Climbing-image nudged elastic bands (NEBs) ran towards the likeliest neighbouring minima. A saddle was sought at each hump, and any that converged was relaxed down both sides, until saddles, or NEBs with no hump, joined the two ends, or a few rounds had run. The lowest hops found are given, with each sort of end in turn. Rates are from harmonic transition-state theory with quantum modes and no thermal expansion, times Skodje and Truhlar's tunnelling factor for a parabolic barrier. A prefactor is one saddle's rate divided by exp(−barrier/kT), so it includes the zero-point energy, which the barrier leaves out. Every method's rate has r²SCAN's prefactor, in which any other mode within 15 cm⁻¹ of zero counts as 15. The modes are the whole cell's, at the lower cutoff. Structures and charges are r²SCAN's. A metal counts as bonded to O and to H within 2.6 and 2.35 Å for Sn. A bond to O is broken or made if it passes that by 0.15 Å on both sides. Coordinates are in Å from the O, the vacant site, the H or the middle of two H.", "film's_making": "The film is modelled by 6 cubic and periodic cells of 156 atoms, with no surface and no hydrogen of their own. They're fully oxidised (Sn at +4), so no cation dopes them, and they have no carriers. A learned potential cooled each from a melt, at 30 K/ps from 1,900 to 700 K, at no pressure. r²SCAN relaxed the cells to zero pressure, though a cube keeps a shear stress, mostly of 1 to 2 GPa, and aged them: it put a vacancy (neutral, and +2) or a proton at each O, or a hydride beside each metal atom, relaxed, undid that and relaxed again, and kept forms that were over 0.04 eV lower with no O–O or metal–metal bond. A wider search can still find lower ones. A sputtered or ALD film isn't made so, and its structure may differ.", "known_errors": "A random sample of defects was repeated, across some tens of amorphous oxides of In or Sn with various other cations. At the same structures, 55 r²SCAN barriers differed in VASP by 0.04 eV (root mean square; 5% of their mean). Against the RPA at the same structures, 227 barriers differed by 14% of their mean in r²SCAN, 8% in HSE06, 7% in DD-PBE0 and 18% in HISS (root mean squares). On average r²SCAN's were 7% lower, and HISS's 7% higher. The following tests are of the same methods in amorphous In–Ga–Zn oxides, and not in this film. At 34 sites r²SCAN's search was repeated with twice the effort and another seed. Of their 50 lowest barriers, 37 stayed within 0.05 eV. The rest moved by a median of 24%, and three several-fold, mostly as the defect began in another form. At the full cutoff and with opposite finite differences, 12 hops' r²SCAN prefactors moved by 0.08 of a decade (root mean square; 20%), but the harmonic approximation itself wasn't tested. Converged again in cells eight times as large, in r²SCAN at the lower cutoff, 61 barriers moved by 0.10 eV (root mean square; 12% of their mean), and most where the defect rearranges the film widely. Nine more had saddles whose filled level lay over r²SCAN's conduction edge or within 0.3 eV of it, and at least four of those ionised. Even with their electrons kept at the defect, the nine fell by 25% on average (17% in HSE06 at those structures), and two by over 75%. ", "lab_check": "Nothing that this method gives for defects in this film has been checked against measurements. Against six measured amorphous oxides with Sn or Mg, HSE06's gaps were on average 31% too narrow, and HISS's and DD-PBE0's 12 and 15% off (root mean squares). What follows is of the same method in oxides of In, Ga and Zn alone. We found no measured barrier or rate that is known to be this defect's, so these values are unchecked. Models of films' anneals and transistors' drift that were built on like calculations have missed their tests against measurements.", "cell": {"atoms": "Sn52 O104", "side_Å": 12.62, "film's_density_g/cm³": 6.41}, "site": "cell 4, site 80 (Sn3), an O that was chosen at random, apart from its cell's others", "charges": [{"charge": "+2", "start": {"vacant_O_site_in_the_perfect_film,_which_isn't_the_chosen_one": {"its_metals_(and_how_many_O_each_has)": "Sn at 2.10 Å (5 O), Sn at 2.22 Å (6 O), Sn at 2.27 Å (5 O), Sn at 2.32 Å (6 O)", "Bader_charge_e": -1.33, "electron's_potential_energy_over_the_mean_at_O_eV": -0.19}}, "search": "47 relaxations at neighbouring places, 124 NEBs and 135 saddles", "hops": [{"hop": "the vacancy moves", "saddles_on_the_way": 3, "at_the_highest": "a rearrangement on the way", "film's_change": {"furthest_move": "O by 1.62 Å", "move_over_0.5_Å": "10 O and 4 Sn", "bonds_broken": "9 Sn–O", "bonds_made": "10 Sn–O"}, "saddle": {"its_unstable_mode_moves_most": "O", "moving_O's_metals": "Sn at 1.98 Å (5 O), Sn at 2.12 Å (6 O), Sn at 2.49 Å (6 O), Sn at 2.59 Å (6 O)", "atoms_within_3.5_Å_of_the_moving_O_xyz": "O 0.00 0.00 0.00; Sn -1.10 1.56 0.50; Sn 1.19 -0.69 -1.61; Sn -1.73 -1.44 -1.06; O 2.24 -1.26 0.06; Sn 1.87 -0.14 1.78; O 0.34 -1.26 2.29; O -0.02 -2.50 -0.83; O -0.70 -0.47 -2.58; O 0.47 2.67 -0.40; O -2.71 0.69 1.14; O -2.09 -2.04 0.87; O -1.99 1.99 -1.22; Sn -0.20 -2.98 1.11; O 2.60 1.58 1.09; O -0.32 2.58 2.06; O 2.40 0.81 -2.19", "imaginary_wavenumber_cm⁻¹": 129}, "end": {"metals_about_the_emptied_site": "Sn2"}, "end_over_the_start_eV": {"r²SCAN": 0.02, "HSE06": -0.01, "DD-PBE0": -0.02, "HISS": -0.05, "HSE06, relaxed": -0.02}, "barrier_eV": {"r²SCAN": 0.28, "HSE06": 0.26, "DD-PBE0": 0.26, "HISS": 0.24, "HSE06, relaxed": 0.27}, "barrier's_range_across_methods": {"eV": 0.04, "percent_of_their_mean": 14}, "zero-point_change_eV": -0.02, "other_saddles_that_slow_it": [{"over_r²SCAN's_highest_eV": {"r²SCAN": -0.01, "HSE06": -0.08, "DD-PBE0": -0.09, "HISS": -0.14}, "imaginary_wavenumber_cm⁻¹": 56, "zero-point_change_eV": 0.01, "prefactor_THz": {"100 °C": 18.0, "250 °C": 22.0, "400 °C": 24.0}}, {"over_r²SCAN's_highest_eV": {"r²SCAN": -0.06, "HSE06": -0.01, "DD-PBE0": -0.01, "HISS": -0.01}, "imaginary_wavenumber_cm⁻¹": 76, "zero-point_change_eV": -0.03, "prefactor_THz": {"100 °C": 21.0, "250 °C": 20.0, "400 °C": 20.0}}], "rates": {"100 °C": {"prefactor_THz": 26.0, "log10_of_the_rate_per_second": {"r²SCAN": 9.3, "HSE06": 9.6, "DD-PBE0": 9.7, "HISS": 9.9, "HSE06, relaxed": 9.5}, "range_in_decades": 0.5}, "250 °C": {"prefactor_THz": 28.0, "log10_of_the_rate_per_second": {"r²SCAN": 10.4, "HSE06": 10.6, "DD-PBE0": 10.6, "HISS": 10.8, "HSE06, relaxed": 10.5}, "range_in_decades": 0.4}, "400 °C": {"prefactor_THz": 29.0, "log10_of_the_rate_per_second": {"r²SCAN": 11.0, "HSE06": 11.1, "DD-PBE0": 11.2, "HISS": 11.3, "HSE06, relaxed": 11.0}, "range_in_decades": 0.3}}, "notes": ["Its rates count the other saddles given too, while the barrier and the prefactor beside them are those of r²SCAN's highest alone. A height over it is from single points at both saddles, as the search left them, with spin tested only at a narrow gap. Relaxed HSE06 takes HSE06's."]}, {"hop": "the vacancy moves", "saddles_on_the_way": 3, "at_the_highest": "a rearrangement on the way", "film's_change": {"furthest_move": "Sn by 1.78 Å", "move_over_0.5_Å": "6 Sn and 13 O", "bonds_broken": "9 Sn–O", "bonds_made": "12 Sn–O"}, "saddle": {"its_unstable_mode_moves_most": "O", "moving_O's_metals": "Sn at 1.94 Å (5 O), Sn at 1.96 Å (6 O), Sn at 2.54 Å (6 O)", "atoms_within_3.5_Å_of_the_moving_O_xyz": "O 0.00 0.00 0.00; Sn 0.61 -1.39 -1.22; Sn -1.59 0.83 0.79; O 2.24 0.19 -1.03; O 0.01 2.25 1.01; Sn 1.46 2.03 -0.43; O -0.14 -0.31 -2.77; O -2.71 0.01 -1.08; O -0.09 0.27 2.94; O 2.28 -0.85 1.83; O -0.49 -2.61 1.70; O -2.78 -0.68 1.42; O 2.14 -2.46 -0.48; Sn 1.08 1.87 2.65; O -2.41 2.51 -0.17; Sn 0.68 -1.66 2.99", "imaginary_wavenumber_cm⁻¹": 71}, "end": {"metals_about_the_emptied_site": "Sn3"}, "end_over_the_start_eV": {"r²SCAN": 0.66, "HSE06": 0.85, "DD-PBE0": 0.86, "HISS": 1.1, "HSE06, relaxed": 0.82}, "barrier_eV": {"r²SCAN": 1.02, "HSE06": 1.12, "DD-PBE0": 1.12, "HISS": 1.28, "HSE06, relaxed": 1.13}, "barrier's_range_across_methods": {"eV": 0.26, "percent_of_their_mean": 23}, "zero-point_change_eV": -0.02, "rates": {"100 °C": {"prefactor_THz": 4.7, "log10_of_the_rate_per_second": {"r²SCAN": -1.1, "HSE06": -2.4, "DD-PBE0": -2.5, "HISS": -4.6, "HSE06, relaxed": -2.5}, "range_in_decades": 3.5}, "250 °C": {"prefactor_THz": 4.3, "log10_of_the_rate_per_second": {"r²SCAN": 2.8, "HSE06": 1.9, "DD-PBE0": 1.8, "HISS": 0.3, "HSE06, relaxed": 1.8}, "range_in_decades": 2.5}, "400 °C": {"prefactor_THz": 4.2, "log10_of_the_rate_per_second": {"r²SCAN": 5.0, "HSE06": 4.3, "DD-PBE0": 4.2, "HISS": 3.0, "HSE06, relaxed": 4.2}, "range_in_decades": 1.9}}}], "notes": ["1 of the lowest hops didn't hold at the full cutoff."]}, {"charge": "0", "start": {"vacant_O_site_in_the_perfect_film": {"its_metals_(and_how_many_O_each_has)": "Sn at 2.12 Å (5 O), Sn at 2.13 Å (6 O), Sn at 2.21 Å (6 O)", "Bader_charge_e": -1.29, "electron's_potential_energy_over_the_mean_at_O_eV": -0.25}, "trapped_electrons": {"of_the_highest_filled_level": "Sn with 4 O has 27% (and gains 0.80 e)"}}, "search": "16 relaxations at neighbouring places, 18 NEBs and 20 saddles", "ionising": "It can give electrons to the conduction band. In r²SCAN the lowest such way found has its top 0.16 eV over the start. That is only an upper bound, and has no rate, since the band lies well over its true edge at this k-point.", "hops": "None with a converged saddle and its electrons trapped all the way was found within about 3.5 eV, which doesn't show that there is none.", "notes": ["The search went on past any minimum in which its electrons stayed on the same two metals, or in the same lone pair of a Sn, Sb or Ge, and counted that as its own site."]}], "note_on_the_runs": "A run of rough relaxations has up to four, with the time of all and the steps of the longest.", "run_times": ["rough r²SCAN relaxations of a search, in our DFT code, 23 runs (155 atoms): 167 to 1,814 s each on 4 vCPUs (AMD EPYC, AMD EPYC 9755, Intel Xeon).", "rough r²SCAN bands, with their saddles and descents, in our DFT code, 142 runs (155 atoms): 131 to 3,891 s each on 4 vCPUs (AMD EPYC, AMD EPYC 9755, Intel Xeon).", "r²SCAN saddle search and single point, in our DFT code, 3 runs (155 atoms): 230 to 421 s each on 8 vCPUs (AMD EPYC, AMD EPYC 9755, Intel Xeon).", "single points in HSE06, DD-PBE0, HISS, with the search for lower states, in our DFT code, 5 runs (155 atoms): 35 to 42 s each on one H100.", "HSE06 saddle search and single point, in our DFT code, 2 runs (155 atoms): 28 to 29 s each on one H100.", "r²SCAN relaxation and single point, in our DFT code, 3 runs (155 atoms): 188 to 387 s each on 8 vCPUs (AMD EPYC, Intel Xeon).", "HSE06 relaxation and single point, in our DFT code, 3 runs (155 atoms): 19 to 20 s each on one H100.", "the whole cell's rough r²SCAN force constants, by finite differences, in our DFT code, 7 runs (155 atoms): 131 to 159 s each on one H100.", "single points in r²SCAN, HSE06, DD-PBE0, HISS, with the search for lower states, in our DFT code, 5 runs (155 atoms): 36 to 56 s each on one H100."]}